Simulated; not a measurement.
{"formula": "Ra3In2Bi4", "space_group": "C2/m", "property": "relaxed structure and formation energy", "method": {"name": "r²SCAN+rVV10", "program": "dft", "known_error": "On compounds with a large volume per atom in our tests, it missed measured formation enthalpies by 0.06 eV per atom and volumes by 1.7% on average."}, "notes": ["A learned potential took the relaxation's first steps, and DFT finished it. No distortion of lower symmetry was looked for, except any that an order of spins or orbitals brings, so the crystal may be unstable against one.", "The hull is built from a list of measured and predicted phases of these elements, in the same method. Most of those were relaxed by a learned potential and then loosely by DFT, which in a few left the potential's cell as it was.", "Without spin–orbit coupling, which lowers free atoms of Tl, Pb, Bi and Po, the cohesive energy is too high.", "The states at the Fermi level are averaged over about 0.1 eV.", "A label such as Ra1 counts that element's sites, in the structure's order.", "The formation energy is relative to bcc Ra, fcc In and rhombohedral Bi.", "Nearly all the compounds of Ra from which the hull is built are copies of like elements' compounds, so a missing competing phase is likelier than usual.", "Radium has no stable isotope, so this crystal is radioactive."], "structure": {"cell": {"a": 18.278, "b": 4.97, "c": 8.52, "beta": 109.07}, "sites": [["Ra", "2a", 0, 0, 0], ["Ra", "4i", 0.1339, 0, 0.5642], ["In", "4i", 0.333, 0, 0.018], ["Bi", "4i", 0.2139, 0, 0.2018], ["Bi", "4i", 0.4818, 0, 0.2976]], "relaxed_in": "r²SCAN+rVV10", "before_relaxation": {"source": "a guess, made by putting other elements into another crystal's structure, with its cell estimated from like compounds, by learned potentials and a fit to DFT's volumes", "space_group": "C2/m", "cell": {"a": 18.808, "b": 4.931, "c": 8.638, "beta": 107.79}, "sites": [["Ra", "2a", 0, 0, 0], ["Ra", "4i", 0.1328, 0, 0.5555], ["In", "4i", 0.331, 0, 0.0212], ["Bi", "4i", 0.2114, 0, 0.1948], ["Bi", "4i", 0.4742, 0, 0.2992]]}}, "values": {"formation_energy_eV_per_atom": -0.741, "energy_above_hull_meV_per_atom": 0, "cohesive_energy_eV_per_atom": 3.02, "band_gap_eV": 0.0, "states_at_fermi_level_per_eV_per_atom": 0.14, "unenhanced_sommerfeld_coefficient_mJ_per_K2_per_mol_of_atoms": 0.33, "density_g_per_cm3": 7.92, "volume_Å3_per_atom": 40.64, "magnetic_order": "none", "formation_energy_with_spin_orbit_eV_per_atom": -0.745, "band_gap_with_spin_orbit_eV": 0.0, "states_at_fermi_level_with_spin_orbit_per_eV_per_atom": 0.11, "dimensions_of_bonding": 3, "is_polar": false, "nearest_neighbours_Å": {"In–Bi": 2.97, "Ra–Bi": 3.64}, "neighbours": {"Ra1": "6 Bi (4 at 3.64 and 2 at 3.72 Å) and 4 In at 3.98 Å", "Ra2": "7 Bi at 3.70 to 3.86 Å", "In": "4 Bi (1 at 2.97, 2 at 3.06 and 1 at 3.07 Å), 2 In at 3.86 Å and 2 Ra at 3.98 Å", "Bi1": "3 In (2 at 3.06 and 1 at 3.07 Å) and 4 Ra (1 at 3.72, 2 at 3.78 and 1 at 3.82 Å)", "Bi2": "1 In at 2.97 Å, 1 Bi at 3.29 Å and 6 Ra (2 at 3.64, 2 at 3.70 and 2 at 3.86 Å)"}, "lowest_mixture_of_other_formulas": [{"formula": "Ra5In2Bi6", "space_group": "Pbam", "share_of_atoms": 0.722, "formation_energy_eV_per_atom": -0.827, "structure_is_by_analogy": true}, {"formula": "RaIn2Bi2", "space_group": "P2_1/m", "share_of_atoms": 0.278, "formation_energy_eV_per_atom": -0.496, "structure_is_by_analogy": true}], "energy_above_that_mixture_meV_per_atom": -6}, "notes_on_the_results": {"notes": ["The values with spin–orbit coupling rest on a further run, with no atom moved. All the others leave it out. The coupling's change in the states at the Fermi level is only rough, above all near a band's edge, since its tetrahedra aren't corrected for the bands' curvature.", "Another structure of this formula, one built by analogy with a form of Ba₃In₂P₄, in space group C2/c, lies 16 meV per atom above the crystal.", "The relaxed crystal is itself among the listed phases, one built by analogy with a form of Ba₃In₂Bi₄.", "No moments survive from a start with parallel spins.", "It has no gap, as the valence and conduction bands overlap, by at least 0.45 eV.", "With spin–orbit coupling it has no gap, as the valence and conduction bands overlap by at least 0.03 eV. Without it there is none, as they overlap by at least 0.45 eV. The two overlaps come from different k-points, so a change in them needn't all be the coupling's."]}, "run_times": {"relaxation_and_ground_state": ["The learned potential PET-MAD, first guess at the structure, which DFT may not use (9 atoms): 12 s on 4 vCPUs (AMD EPYC).", "r²SCAN+rVV10 single point, 2 runs (9 atoms): 42 s (96 k-points, light settings) and 1.8 min (24 k-points, spin-polarised) on 4 vCPUs (Intel Xeon).", "r²SCAN+rVV10 single point (9 atoms, 96 k-points, spin-polarised, light settings): 25 s on 16 vCPUs (Intel Xeon).", "r²SCAN+rVV10 relaxation, 2 runs (9 atoms): 56 s (270 k-points, 2 steps) and 2.9 min (120 k-points, 11 steps) on 16 vCPUs (Intel Xeon).", "r²SCAN+rVV10 single point with band energies, 3 runs (9 atoms, 135 k-points): from 21 s (bands at 14 k-points) to 50 s (bands at 204 k-points) on 16 vCPUs (Intel Xeon), summing to 99 s.", "r²SCAN+rVV10 single point with density of states (9 atoms, 72 k-points, 576-point k-mesh for the density of states): 35 s on 16 vCPUs (Intel Xeon).", "r²SCAN+rVV10+SOC single point with density of states (9 atoms, 72 k-points, 576-point k-mesh for the density of states): 7.5 min on 16 vCPUs (Intel Xeon).", "r²SCAN+rVV10+SOC single point with band energies (9 atoms, 72 k-points, bands at 13 k-points): 2.4 min on 16 vCPUs (Intel Xeon).", "Together these used 4.6 vCPU-hours."]}}